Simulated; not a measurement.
{"series": "Adsorption of the hydrides of group 15 on fluorinated monoclinic HfO₂(-111), with 18.3 F per nm²", "what_changes": "the element", "about": "These values are gathered from the members' own records, and the series may have further members that aren't given here. A pair of members is compared in the methods that have both. The methods disagree on it if two put it in opposite orders, each by more than any stated margin, and it's otherwise too close to tell if one is within that margin. Signs are counted likewise. A percentage is null where the mean size is within the margin. Agreement between methods doesn't show that they're right.", "quantities": [{"quantity": "adsorption energy, in eV", "methods_and_checks": ["Plane-wave PAW DFT, with one adsorbate in a periodic slab's cell. A learned potential proposed the poses, r²SCAN+rVV10 relaxed the best, and the other functionals took its lowest structure, which they relaxed again on metals and left as it was elsewhere, so another form may be lower in them. Each value is for the lowest structure found in which the adsorbate stays whole, counted from the clean slab and the free adsorbate, and is negative for binding. A member that reacted in every start, or in effect in its lowest structure, is missing. Reactions weren't searched for and no barrier was calculated, so a member with no remark on a lower product may be only metastable too. Members can also differ in their cell, as each one's coverage shows, and unlike surfaces in their slab's thickness and in how fully they're ended."], "members": [{"member": "NH3", "note": "0.8 per nm²; N bonded to the surface's Hf at 2.36 Å, hydrogen-bonded, with 1 Hf–F bond of the slab opened; counted from a metastable form of the clean slab; its class is unchecked against measurements", "r²SCAN+rVV10": -1.42, "rev-vdW-DF2": -1.23, "RPBE-D3": -1.08, "HSE06-D3": -1.43, "ωB97M-V": -1.42}, {"member": "PH3", "note": "0.8 per nm²; P bonded to the surface's Hf at 2.94 Å, with 1 Hf–F bond of the slab opened; counted from a metastable form of the clean slab; its class is unchecked against measurements", "r²SCAN+rVV10": -0.68, "rev-vdW-DF2": -0.54, "RPBE-D3": -0.42, "HSE06-D3": -0.8, "ωB97M-V": -0.66}, {"member": "AsH3", "note": "0.8 per nm²; As bonded to the surface's Hf at 3.07 Å, with 1 Hf–F bond of the slab opened; counted from a metastable form of the clean slab; its class is unchecked against measurements", "r²SCAN+rVV10": -0.53, "rev-vdW-DF2": -0.38, "RPBE-D3": -0.31, "HSE06-D3": -0.68, "ωB97M-V": -0.54}], "agreement": {"margin": 0.05, "all methods": {"on_each_member's_sign": {"agree": 3, "disagree": 0}, "on_each_pair's_order": {"agree": 3, "disagree": 0}}, "rev-vdW-DF2 against r²SCAN+rVV10": {"on_each_member's_sign": {"agree": 3, "disagree": 0}, "on_each_pair's_order": {"agree": 3, "disagree": 0}, "mean_difference": 0.16, "mean_absolute_difference_as_percent_of_the_mean_size": 18.3, "mean_absolute_difference_in_changes_between_members_as_percent_of_their_mean_size": 5.6}, "RPBE-D3 against r²SCAN+rVV10": {"on_each_member's_sign": {"agree": 3, "disagree": 0}, "on_each_pair's_order": {"agree": 3, "disagree": 0}, "mean_difference": 0.273, "mean_absolute_difference_as_percent_of_the_mean_size": 31.2, "mean_absolute_difference_in_changes_between_members_as_percent_of_their_mean_size": 13.5}, "HSE06-D3 against r²SCAN+rVV10": {"on_each_member's_sign": {"agree": 3, "disagree": 0}, "on_each_pair's_order": {"agree": 3, "disagree": 0}, "mean_difference": -0.0933, "mean_absolute_difference_as_percent_of_the_mean_size": 10.6, "mean_absolute_difference_in_changes_between_members_as_percent_of_their_mean_size": 15.7}, "ωB97M-V against r²SCAN+rVV10": {"on_each_member's_sign": {"agree": 3, "disagree": 0}, "on_each_pair's_order": {"agree": 3, "disagree": 0}, "mean_difference": 0.00333, "mean_absolute_difference_as_percent_of_the_mean_size": 1.1, "mean_absolute_difference_in_changes_between_members_as_percent_of_their_mean_size": 3.4}}}]}